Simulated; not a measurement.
{"film": "amorphous Ga–Sn oxide (Ga:Sn = 1:1)", "defect": "one H in an oxygen vacancy", "series": "Single H atoms in oxygen vacancies in amorphous Ga–Sn oxide (Ga:Sn = 1:1), from site to site", "method": "Plane-wave PAW DFT in our DFT code, at the one k-point (¼, ¼, ¼) and at the film's own fixed lattice. r²SCAN found the structures, with the middle of a smooth cutoff at 330 eV in the searches and then at 540 eV. HSE06, DD-PBE0 and HISS are single points at those structures, at 510 eV. DD-PBE0 has 1/ε∞ = 0.279 of exact exchange, by the film's calculated ε∞, and HISS is a double range-separated hybrid. An even number of electrons was relaxed without spin, and then tested for a lower magnetic state in r²SCAN, but in the hybrids only at saddles with a narrow gap. \"HSE06, relaxed\" is no single point, but has each structure converged again in HSE06. At each charge DFT relaxed starting structures about the site, and for a full shell that stayed there a learned potential proposed more. The lowest form at the site was taken, which needn't be the lowest in the cell. Where hops were searched, it then settled, step by step, into any lower minimum that it reaches with its electrons kept, either over less than 0.2 eV or, if that minimum is no hop away, by a way no higher than its lowest hop. Values are for the settled form unless they say otherwise. Only forms with the H on metal were searched, and a hydroxyl beside trapped electrons may lie lower, as one did by 1.1 eV in r²SCAN in a cell of amorphous SnO₂. Further electrons count as the defect's if a metal within 4.2 Å of the H has a good share of them, so their trap may be a new bond beside it. Some starts at −1 moved metals, an O or the H by 1 to 3 Å to make room for one, and how fast such a form arises is unknown. The learned potential followed up only the first round of those starts, and only where that gave a new or lower form. A hop moves an O or H by over 1.5 Å to another site, or changes what an H is bonded to. It keeps any trapped electrons at every minimum and saddle on its way, and in r²SCAN has a barrier back of at least 0.15 eV. Its barrier is r²SCAN's highest saddle over the start, with no zero-point energy or correction for images. Where it has several, those within 0.1 eV of that one were tested too, and some lower ones, as where its prefactor is large. Its rate adds the waiting time over any of them that lengthens the wait by a quarter or more in some method. An untested one may still be the slowest. A rate is along that one way, and counts no time in any minimum but the start. A hop's end may fall further. A single hop may be undone, so these aren't the activation energies of diffusion. Climbing-image nudged elastic bands (NEBs) ran towards the likeliest neighbouring minima. A saddle was sought at each hump, and any that converged was relaxed down both sides, until saddles, or NEBs with no hump, joined the two ends, or a few rounds had run. The lowest hops found are given, with each sort of end in turn. Rates are from harmonic transition-state theory with quantum modes and no thermal expansion, times Skodje and Truhlar's tunnelling factor for a parabolic barrier. A prefactor is one saddle's rate divided by exp(−barrier/kT), so it includes the zero-point energy, which the barrier leaves out. Every method's rate has r²SCAN's prefactor, in which any other mode within 15 cm⁻¹ of zero counts as 15. The modes are the whole cell's, at the lower cutoff. Structures and charges are r²SCAN's. A metal counts as bonded to O and to H within 2.35 and 2.2 Å for Ga and 2.6 and 2.35 Å for Sn. A bond to O is broken or made if it passes that by 0.15 Å on both sides. Coordinates are in Å from the O, the vacant site, the H or the middle of two H.", "film's_making": "The film is modelled by 6 cubic and periodic cells of 154 atoms, with no surface and no hydrogen of their own. They're fully oxidised (Ga at +3, Sn at +4), so no cation dopes them, and they have no carriers. A learned potential cooled each from a melt, at 30 K/ps from 1,900 to 700 K, at no pressure. Its cations began mixed at random, and cells so small can't show whether they would separate. r²SCAN relaxed the cells to zero pressure, though a cube keeps a shear stress, mostly of 1 to 2 GPa, and aged them: it put a vacancy (neutral, and +2) or a proton at each O, or a hydride beside each metal atom, relaxed, undid that and relaxed again, and kept forms that were over 0.04 eV lower with no O–O or metal–metal bond. A wider search can still find lower ones. A sputtered or ALD film isn't made so, and its structure may differ.", "known_errors": "A random sample of defects was repeated, across some tens of amorphous oxides of In or Sn with various other cations. At the same structures, 55 r²SCAN barriers differed in VASP by 0.04 eV (root mean square; 5% of their mean). Against the RPA at the same structures, 227 barriers differed by 14% of their mean in r²SCAN, 8% in HSE06, 7% in DD-PBE0 and 18% in HISS (root mean squares). On average r²SCAN's were 7% lower, and HISS's 7% higher. The following tests are of the same methods in amorphous In–Ga–Zn oxides, and not in this film. At 34 sites r²SCAN's search was repeated with twice the effort and another seed. Of their 50 lowest barriers, 37 stayed within 0.05 eV. The rest moved by a median of 24%, and three several-fold, mostly as the defect began in another form. At the full cutoff and with opposite finite differences, 12 hops' r²SCAN prefactors moved by 0.08 of a decade (root mean square; 20%), but the harmonic approximation itself wasn't tested. Converged again in cells eight times as large, in r²SCAN at the lower cutoff, 61 barriers moved by 0.10 eV (root mean square; 12% of their mean), and most where the defect rearranges the film widely. Nine more had saddles whose filled level lay over r²SCAN's conduction edge or within 0.3 eV of it, and at least four of those ionised. Even with their electrons kept at the defect, the nine fell by 25% on average (17% in HSE06 at those structures), and two by over 75%.", "lab_check": "Nothing that this method gives for defects in this film has been checked against measurements. Against six measured amorphous oxides with Sn or Mg, HSE06's gaps were on average 31% too narrow, and HISS's and DD-PBE0's 12 and 15% off (root mean squares). What follows is of the same method in oxides of In, Ga and Zn alone. We found no measured barrier or rate that is known to be this defect's, so these values are unchecked. Models of films' anneals and transistors' drift that were built on like calculations have missed their tests against measurements.", "cell": {"atoms": "Ga28 Sn28 O98", "side_Å": 12.39, "film's_density_g/cm³": 5.95}, "site": "cell 6, site 150 (Ga2Sn), an O that was chosen at random, apart from its cell's others", "charges": [{"charge": "+1", "start": {"vacant_O_site_in_the_perfect_film": {"its_metals_(and_how_many_O_each_has)": "Ga at 1.88 Å (5 O), Ga at 1.90 Å (5 O), Sn at 2.09 Å (6 O)", "Bader_charge_e": -1.28, "electron's_potential_energy_over_the_mean_at_O_eV": 0.36}, "hydrogen_is": "H on metal", "hydrogen": [{"nearest_O_Å": 2.424, "its_metals": "Ga at 1.66 Å (4 O), Sn at 2.24 Å (5 O)", "Bader_charge_e": -0.46}]}, "search": "36 relaxations at neighbouring places, 8 NEBs and 9 saddles", "ionising": "It can give electrons to the conduction band, as it becomes a hydroxyl. In r²SCAN the lowest such way found has its top 0.79 eV over the start. That is only an upper bound, and has no rate, since the band lies well over its true edge at this k-point. That way is lower than any hop that was found at this charge, so in r²SCAN it would probably ionise first.", "hops": [{"hop": "H moves among the metals", "saddles_on_the_way": 1, "H_moves_Å": [3.89], "film's_change": {"furthest_move": "Sn by 0.91 Å", "move_over_0.5_Å": "1 Sn", "bonds_broken": "1 Sn–O"}, "saddle": {"its_unstable_mode_moves_most": "H", "hydrogen": [{"nearest_O_Å": 2.314, "its_metals": "Sn at 1.71 Å (5 O)", "Bader_charge_e": -0.23}], "atoms_within_3.5_Å_of_the_moving_H_xyz": "H 0.00 0.00 0.00; Sn 0.63 -0.63 -1.46; O 2.26 0.30 -0.41; O -1.74 -0.35 -1.48; O 0.50 2.15 0.80; O -2.19 1.01 1.24; O 0.20 -2.57 -1.36; Sn -2.82 -0.83 0.04; Ga 1.81 2.36 -0.62; Ga -1.50 1.22 -2.41; O 0.87 0.10 3.01; O 1.04 -2.80 1.23; O -1.21 2.73 -1.31; Sn -1.45 2.88 0.79; O -1.97 -2.51 0.95; O -0.30 0.09 -3.37", "imaginary_wavenumber_cm⁻¹": 242}, "end": {"hydrogen_is": "H on metal", "hydrogen": [{"nearest_O_Å": 2.278, "its_metals": "Sn at 1.72 Å (4 O)", "Bader_charge_e": -0.32}]}, "end_over_the_start_eV": {"r²SCAN": 1.5, "HSE06": 1.59, "DD-PBE0": 1.62, "HISS": 1.74, "HSE06, relaxed": 1.61}, "barrier_eV": {"r²SCAN": 2.05, "HSE06": 2.18, "DD-PBE0": 2.22, "HISS": 2.42, "HSE06, relaxed": 2.19}, "barrier's_range_across_methods": {"eV": 0.37, "percent_of_their_mean": 17}, "zero-point_change_eV": -0.07, "rates": {"100 °C": {"prefactor_THz": 160.0, "log10_of_the_rate_per_second": {"r²SCAN": -13.4, "HSE06": -15.2, "DD-PBE0": -15.8, "HISS": -18.4, "HSE06, relaxed": -15.4}, "range_in_decades": 5.0, "H's_rate_over_D's": 1.2}, "250 °C": {"prefactor_THz": 130.0, "log10_of_the_rate_per_second": {"r²SCAN": -5.6, "HSE06": -6.9, "DD-PBE0": -7.3, "HISS": -9.2, "HSE06, relaxed": -7.0}, "range_in_decades": 3.6, "H's_rate_over_D's": 1.2}, "400 °C": {"prefactor_THz": 120.0, "log10_of_the_rate_per_second": {"r²SCAN": -1.2, "HSE06": -2.2, "DD-PBE0": -2.6, "HISS": -4.0, "HSE06, relaxed": -2.3}, "range_in_decades": 2.8, "H's_rate_over_D's": 1.2}}}]}], "note_on_the_runs": "A run of rough relaxations has up to four, with the time of all and the steps of the longest.", "run_times": ["rough r²SCAN relaxations of a search, in our DFT code, 9 runs (154 atoms): 387 to 1,787 s each on 4 vCPUs (AMD EPYC, Intel Xeon).", "rough r²SCAN bands, with their saddles and descents, in our DFT code, 8 runs (154 atoms): 412 to 3,148 s each on 4 vCPUs (AMD EPYC, Intel Xeon).", "r²SCAN saddle search and single point, in our DFT code, 2 runs (154 atoms): 326 to 702 s each on 8 vCPUs (Intel Xeon).", "single points in HSE06, DD-PBE0, HISS, with the search for lower states, in our DFT code, 2 runs (154 atoms): 650 to 1,870 s each on 16 vCPUs (AMD EPYC, Intel Xeon).", "HSE06 saddle search and single point, in our DFT code (154 atoms): 602 s on 16 vCPUs (AMD EPYC).", "r²SCAN relaxation and single point, in our DFT code (154 atoms): 246 s on 8 vCPUs (Intel Xeon).", "HSE06 relaxation and single point, in our DFT code (154 atoms): 378 s on 16 vCPUs (AMD EPYC).", "the whole cell's rough r²SCAN force constants, by finite differences, in our DFT code, 2 runs (154 atoms): 152 to 177 s each on one H100."]}